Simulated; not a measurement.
{"series": "Selective deposition: HfCl₄ [hafnium tetrachloride] on a layer of acetone on each surface", "what_changes": "the surface", "about": "These values are gathered from the members' own records, and the series may have further members that aren't given here. A pair of members is compared in the methods that have both. The methods disagree on it if two put it in opposite orders, each by more than any stated margin, and it's otherwise too close to tell if one is within that margin. Signs are counted likewise. A percentage is null where the mean size is within the margin. Agreement between methods doesn't show that they're right.", "quantities": [{"quantity": "the whole precursor's adsorption energy on the full layer, in eV", "methods_and_checks": ["Plane-wave PAW DFT on slabs in the DFT code. Learned potentials proposed the structures, r²SCAN+rVV10 converged them, and any other method is a single point on those. Energies have no zero-point terms. Each member has the fastest of its searched reactions, by transition-state theory at 250 °C and 10 Pa, so the sort can change along the series. A product can fall back until its by-product leaves, or until a further step uses it up, which is assumed to take a second. An H atom that splits off an arriving molecule on a metal is assumed not to return. The layer is one packing in a small periodic cell, on an ideal slab, and a missing molecule repeats in every cell. A real layer has a range of gaps, and boundaries and dirt, and can spread aside to make room. A co-reactant can also change it, as by hydrolysing a silane's remaining ligands. So these numbers don't say whether a real film grows. No barrier in a layer has been checked against a measurement. Forty cases on layers were searched again, from another seed and with twice the effort. In r²SCAN+rVV10, 76 bound states moved by 0.06 eV on average (5% of the binding), and three were lower by 0.2 to 0.9 eV. 126 reactions' tops moved by 0.15 eV (13% of their mean distance from the gas's level): 12 were lower by 0.2 to 1.3 eV, and 14 higher by 0.2 to 1.0. So the fastest rate at 250 °C moved over a hundredfold on 17 of 75 faces. Both searches share their potentials and their rules for sites, and can miss the same path. These are calculated steps on ideal slabs, and no forecast of whether or where a film grows, even where the methods agree. A rule that we built on such steps called 22 of 50 published cases of selective deposition rightly (44%), where always saying “no selectivity” gets 25."], "members": [{"member": "bare Ru(0001)", "note": "It binds more strongly beyond a barrier to its entry.", "r²SCAN+rVV10": -0.7, "rev-vdW-DF2": -0.55, "optB88-vdW": -0.81}]}, {"quantity": "the energy of the fastest reaction's top on the full layer, from the reactants, in eV", "methods_and_checks": ["Plane-wave PAW DFT on slabs in the DFT code. Learned potentials proposed the structures, r²SCAN+rVV10 converged them, and any other method is a single point on those. Energies have no zero-point terms. Each member has the fastest of its searched reactions, by transition-state theory at 250 °C and 10 Pa, so the sort can change along the series. A product can fall back until its by-product leaves, or until a further step uses it up, which is assumed to take a second. An H atom that splits off an arriving molecule on a metal is assumed not to return. The layer is one packing in a small periodic cell, on an ideal slab, and a missing molecule repeats in every cell. A real layer has a range of gaps, and boundaries and dirt, and can spread aside to make room. A co-reactant can also change it, as by hydrolysing a silane's remaining ligands. So these numbers don't say whether a real film grows. No barrier in a layer has been checked against a measurement. Forty cases on layers were searched again, from another seed and with twice the effort. In r²SCAN+rVV10, 76 bound states moved by 0.06 eV on average (5% of the binding), and three were lower by 0.2 to 0.9 eV. 126 reactions' tops moved by 0.15 eV (13% of their mean distance from the gas's level): 12 were lower by 0.2 to 1.3 eV, and 14 higher by 0.2 to 1.0. So the fastest rate at 250 °C moved over a hundredfold on 17 of 75 faces. Both searches share their potentials and their rules for sites, and can miss the same path. These are calculated steps on ideal slabs, and no forecast of whether or where a film grows, even where the methods agree. A rule that we built on such steps called 22 of 50 published cases of selective deposition rightly (44%), where always saying “no selectivity” gets 25."], "members": [{"member": "bare Ru(0001)", "note": "HfCl₄ → HfCl₃* + Cl*. Its top is a constrained structure, and no saddle. Somewhere on its path inhibitors have moved across the face, with no barrier calculated for that.", "r²SCAN+rVV10": -0.64, "rev-vdW-DF2": -0.47, "optB88-vdW": -0.61}]}, {"quantity": "the whole precursor's adsorption energy on the layer with one molecule missing, in eV", "methods_and_checks": ["Plane-wave PAW DFT on slabs in the DFT code. Learned potentials proposed the structures, r²SCAN+rVV10 converged them, and any other method is a single point on those. Energies have no zero-point terms. Each member has the fastest of its searched reactions, by transition-state theory at 250 °C and 10 Pa, so the sort can change along the series. A product can fall back until its by-product leaves, or until a further step uses it up, which is assumed to take a second. An H atom that splits off an arriving molecule on a metal is assumed not to return. The layer is one packing in a small periodic cell, on an ideal slab, and a missing molecule repeats in every cell. A real layer has a range of gaps, and boundaries and dirt, and can spread aside to make room. A co-reactant can also change it, as by hydrolysing a silane's remaining ligands. So these numbers don't say whether a real film grows. No barrier in a layer has been checked against a measurement. Forty cases on layers were searched again, from another seed and with twice the effort. In r²SCAN+rVV10, 76 bound states moved by 0.06 eV on average (5% of the binding), and three were lower by 0.2 to 0.9 eV. 126 reactions' tops moved by 0.15 eV (13% of their mean distance from the gas's level): 12 were lower by 0.2 to 1.3 eV, and 14 higher by 0.2 to 1.0. So the fastest rate at 250 °C moved over a hundredfold on 17 of 75 faces. Both searches share their potentials and their rules for sites, and can miss the same path. These are calculated steps on ideal slabs, and no forecast of whether or where a film grows, even where the methods agree. A rule that we built on such steps called 22 of 50 published cases of selective deposition rightly (44%), where always saying “no selectivity” gets 25."], "members": [{"member": "bare Ru(0001)", "r²SCAN+rVV10": -1.38, "rev-vdW-DF2": -1.13, "optB88-vdW": -1.42}]}]}